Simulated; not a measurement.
{"series": "The slip by 1/2[1 -1 1] on (1 1 0) in bcc V, by normal strain", "what_changes": "the normal strain", "about": "These values are gathered from the members' own records, and the series may have further members that aren't given here. A pair of members is compared in the methods that have both. The methods disagree on it if two put it in opposite orders, each by more than any stated margin, and it's otherwise too close to tell if one is within that margin. Signs are counted likewise. A percentage is null where the mean size is within the margin. Agreement between methods doesn't show that they're right.", "quantities": [{"quantity": "the highest energy on the straight path, in mJ/m²", "methods_and_checks": [{"for": ["−3% of normal strain", "+3% of normal strain"], "about": "r²SCAN relaxed a member in the DFT code, with plane waves and PAW, and any other functional is a single point on that structure, scaled to its own volume but for HSE06 and TASK. The strain lies along the normal, with the plane's lattice held. Every functional's energy is at r²SCAN's constant normal stress, and counts the work done against that, which is most of the strain's effect, so their agreement on it says little. The energy of slip hasn't been checked against measurements. The effect of strain or of carriers hasn't been checked against measurements."}, {"for": ["none"], "about": "r²SCAN relaxed a member in the DFT code, with plane waves and PAW, and any other functional is a single point on that structure, scaled to its own volume but for HSE06 and TASK. The energy of slip hasn't been checked against measurements."}], "members": [{"member": "−3% of normal strain", "r2SCAN": 815.0, "PBEsol": 840.0, "RPBE": 768.0, "LDA": 850.0}, {"member": "none", "r2SCAN": 714.0, "PBEsol": 746.0, "RPBE": 669.0, "LDA": 757.0}, {"member": "+3% of normal strain", "r2SCAN": 630.0, "PBEsol": 670.0, "RPBE": 588.0, "LDA": 683.0}], "agreement": {"margin": 5.0, "all methods": {"on_each_member's_sign": {"agree": 3, "disagree": 0}, "on_each_pair's_order": {"agree": 3, "disagree": 0}}, "PBEsol against r2SCAN": {"on_each_member's_sign": {"agree": 3, "disagree": 0}, "on_each_pair's_order": {"agree": 3, "disagree": 0}, "mean_difference": 32.3, "mean_absolute_difference_as_percent_of_the_mean_size": 4.5, "mean_absolute_difference_in_changes_between_members_as_percent_of_their_mean_size": 8.1}, "RPBE against r2SCAN": {"on_each_member's_sign": {"agree": 3, "disagree": 0}, "on_each_pair's_order": {"agree": 3, "disagree": 0}, "mean_difference": -44.7, "mean_absolute_difference_as_percent_of_the_mean_size": 6.2, "mean_absolute_difference_in_changes_between_members_as_percent_of_their_mean_size": 2.7}, "LDA against r2SCAN": {"on_each_member's_sign": {"agree": 3, "disagree": 0}, "on_each_pair's_order": {"agree": 3, "disagree": 0}, "mean_difference": 43.7, "mean_absolute_difference_as_percent_of_the_mean_size": 6.1, "mean_absolute_difference_in_changes_between_members_as_percent_of_their_mean_size": 9.7}}}]}